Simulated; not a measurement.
{"film": "amorphous InGaZnO₄ of low density (5.53 g/cm³)", "defect": "an oxygen vacancy", "series": "Oxygen vacancies in amorphous InGaZnO₄ of low density (5.53 g/cm³), from site to site", "method": "Plane-wave PAW DFT in our DFT code, at the one k-point (¼, ¼, ¼) and at the film's own fixed lattice. r²SCAN found the structures, with the middle of a smooth cutoff at 330 eV in the searches and then at 540 eV. HSE06, DD-PBE0 and HISS are single points at those structures, at 510 eV. DD-PBE0 has 1/ε∞ = 0.292 of exact exchange, by the film's calculated ε∞, and HISS is a double range-separated hybrid. An even number of electrons was relaxed without spin, and then tested for a lower magnetic state in r²SCAN, but in the hybrids only at saddles with a narrow gap. \"HSE06, relaxed\" is no single point, but has each structure converged again in HSE06. At each charge DFT relaxed starting structures about the site, and for a full shell that stayed there a learned potential proposed more. The lowest form at the site was taken, which needn't be the lowest in the cell. Where hops were searched, it then settled, step by step, into any lower minimum that it reaches with its electrons kept, either over less than 0.2 eV or, if that minimum is no hop away, by a way no higher than its lowest hop. Values are for the settled form unless they say otherwise. A vacancy lies at that O site of the perfect film which is left over when all O are matched to those by the least movement, so it can move while trapped electrons stay on some of the same metals. An ionised one often settles at another site, and its main level then includes that move. Annealing, which wasn't done, would let an ionised one find lower sites and the glass close up further about it, and so raise its levels. A hop moves an O or H by over 1.5 Å to another site, or changes what an H is bonded to. It keeps any trapped electrons at every minimum and saddle on its way, and in r²SCAN has a barrier back of at least 0.15 eV. Its barrier is r²SCAN's highest saddle over the start, with no zero-point energy or correction for images. Where it has several, those within 0.1 eV of that one were tested too, and some lower ones, as where its prefactor is large. Its rate adds the waiting time over any of them that lengthens the wait by a quarter or more in some method. An untested one may still be the slowest. A rate is along that one way, and counts no time in any minimum but the start. A hop's end may fall further. A single hop may be undone, so these aren't the activation energies of diffusion. Climbing-image nudged elastic bands (NEBs) ran towards the likeliest neighbouring minima. A saddle was sought at each hump, and any that converged was relaxed down both sides, until saddles, or NEBs with no hump, joined the two ends, or a few rounds had run. The lowest hops found are given, with each sort of end in turn. Rates are from harmonic transition-state theory with quantum modes and no thermal expansion, times Skodje and Truhlar's tunnelling factor for a parabolic barrier. A prefactor is one saddle's rate divided by exp(−barrier/kT), so it includes the zero-point energy, which the barrier leaves out. Every method's rate has r²SCAN's prefactor, in which any other mode within 15 cm⁻¹ of zero counts as 15. The modes are the whole cell's, at the lower cutoff. Structures and charges are r²SCAN's. In, Ga and Zn count as bonded to O within 2.65, 2.35 and 2.5 Å, and to H within 2.45, 2.2 and 2.25. A bond to O is broken or made if it passes that by 0.15 Å on both sides. Coordinates are in Å from the O, the vacant site, the H or the middle of two H.", "film's_making": "The film is modelled by 8 cubic, periodic and stoichiometric cells of 168 atoms, with no surface and no hydrogen of their own. A learned potential cooled each from a melt, at 10 K/ps from 1,900 to 700 K, in a swollen box that it then released, which left it less dense, with wider voids. r²SCAN relaxed the cells to zero pressure, though a cube keeps a shear stress of about 1 GPa, and aged them: it put a vacancy (neutral, and +2) or a proton at each O, or a hydride beside each metal atom, relaxed, undid that and relaxed again, and kept any form that was over 0.04 eV lower with no O–O or metal–metal bond. A wider search can still find lower ones. A sputtered or ALD film isn't made so, and its structure may differ.", "known_errors": "At 34 sites r²SCAN's search was repeated with twice the effort and another seed. Of their 50 lowest barriers, 37 stayed within 0.05 eV. The rest moved by a median of 24%, and three several-fold, mostly as the defect began in another form. At the full cutoff and with opposite finite differences, 12 hops' r²SCAN prefactors moved by 0.08 of a decade (root mean square; 20%), but the harmonic approximation itself wasn't tested. Converged again in cells eight times as large, in r²SCAN at the lower cutoff, 61 barriers moved by 0.10 eV (root mean square; 12% of their mean), and most where the defect rearranges the film widely. Nine more had saddles whose filled level lay over r²SCAN's conduction edge or within 0.3 eV of it, and at least four of those ionised. Even with their electrons kept at the defect, the nine fell by 25% on average (17% in HSE06 at those structures), and two by over 75%. At the same structures, 31 r²SCAN barriers differed in VASP by 0.05 eV (root mean square; 6%). Against the RPA at the same structures, 36 barriers of defects with H were on average 12% lower in r²SCAN, and 7 to 8% in HSE06 and DD-PBE0, while HISS's scattered by 12%. For 24 of bare vacancies, the root mean square difference was 5% in HSE06 and DD-PBE0, 10% in r²SCAN and 14% in HISS. ", "lab_check": "We found no measured barrier or rate that is known to be this defect's, so these values are unchecked. Models of films' anneals and transistors' drift that were built on like calculations have missed their tests against measurements.", "cell": {"atoms": "In24 Ga24 Zn24 O96", "side_Å": 13.27, "film's_density_g/cm³": 5.53}, "site": "cell 6, site 164 (InGaZn2), an O that was chosen at random, apart from its cell's others", "charges": [{"charge": "+2", "start": {"vacant_O_site_in_the_perfect_film,_which_isn't_the_chosen_one": {"its_metals_(and_how_many_O_each_has)": "Ga at 1.85 Å (4 O), In at 2.08 Å (4 O), In at 2.19 Å (6 O)", "Bader_charge_e": -1.3, "electron's_potential_energy_over_the_mean_at_O_eV": -0.15}}, "search": "19 relaxations at neighbouring places, 52 NEBs and 65 saddles", "hops": [{"hop": "the vacancy moves", "saddles_on_the_way": 2, "at_the_highest": "a rearrangement on the way", "film's_change": {"furthest_move": "O by 1.93 Å", "move_over_0.5_Å": "3 O and 1 Zn", "bonds_broken": "1 In–O and 1 Zn–O", "bonds_made": "2 In–O"}, "saddle": {"its_unstable_mode_moves_most": "O", "moving_O's_metals": "Zn at 1.96 Å (4 O), In at 2.05 Å (5 O)", "atoms_within_3.5_Å_of_the_moving_O_xyz": "O 0.00 0.00 0.00; Zn 0.65 -1.68 -0.77; In 0.70 1.71 -0.88; Zn 1.43 0.84 2.12; In -1.79 -0.13 -2.11; Ga -2.41 1.23 0.62; O -1.18 2.55 0.21; O -0.37 -1.66 -2.48; O -0.37 1.48 -2.62; O -0.05 -3.00 0.43; Zn 0.51 -2.17 2.08; O 2.61 -1.78 -0.63; O 2.57 1.07 -1.92; O -3.20 0.81 -0.99; O 1.03 -0.68 3.23; O -2.94 -0.17 1.83", "imaginary_wavenumber_cm⁻¹": 140}, "end": {"metals_about_the_emptied_site": "In2Ga"}, "end_over_the_start_eV": {"r²SCAN": -0.51, "HSE06": -0.55, "DD-PBE0": -0.57, "HISS": -0.64, "HSE06, relaxed": -0.56}, "barrier_eV": {"r²SCAN": 0.21, "HSE06": 0.26, "DD-PBE0": 0.29, "HISS": 0.36, "HSE06, relaxed": 0.26}, "barrier's_range_across_methods": {"eV": 0.15, "percent_of_their_mean": 53}, "zero-point_change_eV": -0.02, "other_saddles_that_slow_it": [{"over_r²SCAN's_highest_eV": {"r²SCAN": -0.03, "HSE06": -0.04, "DD-PBE0": -0.04, "HISS": -0.06}, "imaginary_wavenumber_cm⁻¹": 105, "zero-point_change_eV": -0.02, "prefactor_THz": {"100 °C": 4.0, "250 °C": 3.8, "400 °C": 3.7}}], "rates": {"100 °C": {"prefactor_THz": 6.6, "log10_of_the_rate_per_second": {"r²SCAN": 9.7, "HSE06": 9.1, "DD-PBE0": 8.8, "HISS": 7.9, "HSE06, relaxed": 9.1}, "range_in_decades": 1.8}, "250 °C": {"prefactor_THz": 6.1, "log10_of_the_rate_per_second": {"r²SCAN": 10.5, "HSE06": 10.0, "DD-PBE0": 9.8, "HISS": 9.2, "HSE06, relaxed": 10.0}, "range_in_decades": 1.3}, "400 °C": {"prefactor_THz": 5.8, "log10_of_the_rate_per_second": {"r²SCAN": 10.9, "HSE06": 10.5, "DD-PBE0": 10.4, "HISS": 9.9, "HSE06, relaxed": 10.5}, "range_in_decades": 1.0}}, "notes": ["Its rates count the other saddle given too, while the barrier and the prefactor beside them are those of r²SCAN's highest alone. A height over it is from single points at both saddles, as the search left them, with spin tested only at a narrow gap. Relaxed HSE06 takes HSE06's."]}, {"hop": "the vacancy moves", "saddles_on_the_way": 4, "at_the_highest": "a rearrangement on the way", "film's_change": {"furthest_move": "O by 3.27 Å", "move_over_0.5_Å": "10 O, 1 Zn, 1 In and 3 Ga", "bonds_broken": "7 In–O, 3 Ga–O and 1 Zn–O", "bonds_made": "3 In–O, 2 Ga–O and 1 Zn–O"}, "saddle": {"its_unstable_mode_moves_most": "In", "moving_O's_metals": "Ga at 1.84 Å (4 O), Ga at 1.91 Å (5 O), Zn at 2.12 Å (4 O)", "atoms_within_3.5_Å_of_the_moving_O_xyz": "O 0.00 0.00 0.00; Ga 1.41 0.80 0.87; Ga -1.83 0.37 0.40; Zn -0.61 -1.82 -0.90; O -1.98 -1.68 0.55; O 2.23 1.40 -0.74; In 1.30 0.29 -2.41; O -0.25 -1.02 -2.60; O -2.35 1.42 -1.08; O 2.19 -0.45 1.95; O -1.84 1.39 1.98; O 1.02 2.16 2.08; O 0.34 2.24 -2.53; In -0.86 -2.74 1.95", "imaginary_wavenumber_cm⁻¹": 85}, "end": {"metals_about_the_emptied_site": "In2GaZn"}, "end_over_the_start_eV": {"r²SCAN": -0.81, "HSE06": -0.92, "DD-PBE0": -0.96, "HISS": -1.13, "HSE06, relaxed": -0.9}, "barrier_eV": {"r²SCAN": 0.31, "HSE06": 0.37, "DD-PBE0": 0.39, "HISS": 0.45, "HSE06, relaxed": 0.37}, "barrier's_range_across_methods": {"eV": 0.14, "percent_of_their_mean": 37}, "zero-point_change_eV": -0.03, "other_saddles_that_slow_it": [{"over_r²SCAN's_highest_eV": {"r²SCAN": -0.04, "HSE06": -0.05, "DD-PBE0": -0.06, "HISS": -0.15}, "imaginary_wavenumber_cm⁻¹": 92, "zero-point_change_eV": -0.01, "prefactor_THz": {"100 °C": 2.4, "250 °C": 2.5, "400 °C": 2.5}}, {"over_r²SCAN's_highest_eV": {"r²SCAN": -0.09, "HSE06": -0.1, "DD-PBE0": -0.11, "HISS": -0.2}, "imaginary_wavenumber_cm⁻¹": 39, "zero-point_change_eV": 0.0, "prefactor_THz": {"100 °C": 2.0, "250 °C": 2.1, "400 °C": 2.2}}], "rates": {"100 °C": {"prefactor_THz": 12.0, "log10_of_the_rate_per_second": {"r²SCAN": 8.4, "HSE06": 7.8, "DD-PBE0": 7.5, "HISS": 7.0, "HSE06, relaxed": 7.7}, "range_in_decades": 1.5}, "250 °C": {"prefactor_THz": 11.0, "log10_of_the_rate_per_second": {"r²SCAN": 9.5, "HSE06": 9.0, "DD-PBE0": 8.9, "HISS": 8.6, "HSE06, relaxed": 9.0}, "range_in_decades": 0.9}, "400 °C": {"prefactor_THz": 11.0, "log10_of_the_rate_per_second": {"r²SCAN": 10.1, "HSE06": 9.7, "DD-PBE0": 9.6, "HISS": 9.5, "HSE06, relaxed": 9.7}, "range_in_decades": 0.6}}, "notes": ["Its rates count the other saddles given too, while the barrier and the prefactor beside them are those of r²SCAN's highest alone. A height over it is from single points at both saddles, as the search left them, with spin tested only at a narrow gap. Relaxed HSE06 takes HSE06's."]}, {"hop": "the vacancy moves", "saddles_on_the_way": 2, "film's_change": {"furthest_move": "O by 3.39 Å", "move_over_0.5_Å": "10 O, 2 In and 1 Ga", "bonds_broken": "5 In–O, 2 Ga–O and 1 Zn–O", "bonds_made": "5 In–O, 1 Ga–O and 2 Zn–O"}, "saddle": {"its_unstable_mode_moves_most": "O", "moving_O's_metals": "In at 2.02 Å (4 O), In at 2.24 Å (5 O)", "atoms_within_3.5_Å_of_the_moving_O_xyz": "O 0.00 0.00 0.00; In -0.41 1.04 1.68; In 2.04 -0.30 -0.87; Ga -0.45 0.33 -2.38; O 0.79 -1.13 -2.25; Ga -1.77 -2.11 0.66; O -1.77 1.49 -1.66; O 1.88 1.60 1.67; O -2.83 -0.70 0.75; O 2.75 -1.13 0.84; O -1.35 -2.75 -1.04; Zn -3.13 0.26 -0.93; O 2.54 1.60 -1.32; Ga 0.35 -2.87 -1.78", "imaginary_wavenumber_cm⁻¹": 104}, "end": {"metals_about_the_emptied_site": "In3Zn"}, "end_over_the_start_eV": {"r²SCAN": -0.72, "HSE06": -0.61, "DD-PBE0": -0.55, "HISS": -0.44, "HSE06, relaxed": -0.59}, "barrier_eV": {"r²SCAN": 0.76, "HSE06": 0.9, "DD-PBE0": 0.96, "HISS": 1.12, "HSE06, relaxed": 0.9}, "barrier's_range_across_methods": {"eV": 0.37, "percent_of_their_mean": 40}, "zero-point_change_eV": -0.08, "rates": {"100 °C": {"prefactor_THz": 250.0, "log10_of_the_rate_per_second": {"r²SCAN": 4.2, "HSE06": 2.2, "DD-PBE0": 1.4, "HISS": -0.8, "HSE06, relaxed": 2.2}, "range_in_decades": 5.0}, "250 °C": {"prefactor_THz": 180.0, "log10_of_the_rate_per_second": {"r²SCAN": 7.0, "HSE06": 5.6, "DD-PBE0": 5.0, "HISS": 3.4, "HSE06, relaxed": 5.6}, "range_in_decades": 3.5}, "400 °C": {"prefactor_THz": 160.0, "log10_of_the_rate_per_second": {"r²SCAN": 8.5, "HSE06": 7.5, "DD-PBE0": 7.0, "HISS": 5.8, "HSE06, relaxed": 7.4}, "range_in_decades": 2.8}}}]}, {"charge": "0", "start": {"vacant_O_site_in_the_perfect_film": {"its_metals_(and_how_many_O_each_has)": "Ga at 1.83 Å (4 O), Zn at 1.98 Å (4 O), In at 2.16 Å (5 O), Zn at 2.49 Å (5 O)", "Bader_charge_e": -1.31, "electron's_potential_energy_over_the_mean_at_O_eV": 0.01}, "trapped_electrons": {"of_the_highest_filled_level": "Ga with 3 O has 22% (and gains 0.74 e), Zn with 3 O has 17% (and gains 0.37 e)", "closest_of_those_metals": "Ga–Zn at 2.55 Å, against 3.13 in the perfect film"}}, "search": "11 relaxations at neighbouring places, 11 NEBs and 12 saddles", "ionising": "It can give electrons to the conduction band. In r²SCAN the lowest such way found has its top 0.77 eV over the start. That is only an upper bound, and has no rate, since the band lies well over its true edge at this k-point. That way is lower than any hop that was found at this charge, so in r²SCAN it would probably ionise first.", "hops": [{"hop": "the vacancy moves", "saddles_on_the_way": 2, "film's_change": {"furthest_move": "O by 2.78 Å", "move_over_0.5_Å": "1 O", "bonds_broken": "1 In–O and 1 Zn–O", "bonds_made": "1 Ga–O and 1 Zn–O"}, "saddle": {"its_unstable_mode_moves_most": "O", "moving_O's_metals": "Zn at 2.02 Å (4 O), In at 2.07 Å (4 O), Zn at 2.19 Å (4 O)", "atoms_within_3.5_Å_of_the_moving_O_xyz": "O 0.00 0.00 0.00; Zn -1.22 -1.42 -0.77; In -0.59 1.90 -0.57; Zn -0.51 0.26 2.12; Ga 1.96 -0.81 -1.27; O 0.50 -2.18 -1.55; O 0.04 2.19 2.33; O -2.03 -0.83 -2.49; O 2.98 0.72 -1.27; O 0.99 3.21 -0.37; O 2.29 -1.03 2.35", "imaginary_wavenumber_cm⁻¹": 114}, "end": {"trapped_electrons": {"of_the_highest_filled_level": "In with 4 O has 17% (and gains 0.60 e), Zn with 3 O has 14% (and gains 0.32 e), In with 5 O has 5% (and gains 0.17 e)", "closest_of_those_metals": "In–Zn at 2.86 Å, against 3.24 in the perfect film"}, "metals_about_the_emptied_site": "In2Zn2"}, "end_over_the_start_eV": {"r²SCAN": 0.28, "HSE06": 0.2, "DD-PBE0": 0.2, "HISS": 0.26, "HSE06, relaxed": 0.21}, "barrier_eV": {"r²SCAN": 1.4, "HSE06": 1.41, "DD-PBE0": 1.5, "HISS": 1.73, "HSE06, relaxed": 1.41}, "barrier's_range_across_methods": {"eV": 0.33, "percent_of_their_mean": 22}, "zero-point_change_eV": -0.05, "rates": {"100 °C": {"prefactor_THz": 110.0, "log10_of_the_rate_per_second": {"r²SCAN": -4.8, "HSE06": -5.0, "DD-PBE0": -6.2, "HISS": -9.3, "HSE06, relaxed": -5.0}, "range_in_decades": 4.5}, "250 °C": {"prefactor_THz": 99.0, "log10_of_the_rate_per_second": {"r²SCAN": 0.5, "HSE06": 0.4, "DD-PBE0": -0.4, "HISS": -2.7, "HSE06, relaxed": 0.4}, "range_in_decades": 3.2}, "400 °C": {"prefactor_THz": 94.0, "log10_of_the_rate_per_second": {"r²SCAN": 3.5, "HSE06": 3.4, "DD-PBE0": 2.8, "HISS": 1.0, "HSE06, relaxed": 3.4}, "range_in_decades": 2.5}}}]}], "note_on_the_runs": "A run of rough relaxations has up to four, with the time of all and the steps of the longest.", "run_times": ["rough r²SCAN relaxations of a search, in our DFT code, 10 runs (167 atoms): 130 to 489 s each on 8 vCPUs (AMD EPYC).", "rough r²SCAN bands, with their saddles and descents, in our DFT code, 63 runs (167 atoms): 134 to 2,336 s each on 8 vCPUs (AMD EPYC, AMD EPYC 9755, Intel Xeon).", "r²SCAN saddle search and single point, in our DFT code, 5 runs (167 atoms): 329 to 652 s each on 8 vCPUs (AMD EPYC, Intel Xeon).", "single points in HSE06, DD-PBE0, HISS, with the search for lower states, in our DFT code, 7 runs (167 atoms): 40 to 104 s each on one H200.", "HSE06 saddle search and single point, in our DFT code, 2 runs (167 atoms): 30 to 48 s each on one H200.", "r²SCAN relaxation and single point, in our DFT code, 4 runs (167 atoms): 257 to 506 s each on 8 vCPUs (AMD EPYC, Intel Xeon).", "HSE06 relaxation and single point, in our DFT code, 4 runs (167 atoms): 20 to 33 s each on one H200.", "the whole cell's rough r²SCAN force constants, by finite differences, in our DFT code, 5 runs (167 atoms): 171 to 228 s each on one H200.", "single points in HSE06, DD-PBE0, HISS, with the search for lower states, in our DFT code (167 atoms): 53 s on one H100.", "HSE06 saddle search and single point, in our DFT code, 2 runs (167 atoms): 30 to 36 s each on one H100.", "the whole cell's rough r²SCAN force constants, by finite differences, in our DFT code, 5 runs (167 atoms): 176 to 203 s each on one H100.", "single points in r²SCAN, HSE06, DD-PBE0, HISS, with the search for lower states, in our DFT code, 9 runs (167 atoms): 42 to 109 s each on one H100."]}